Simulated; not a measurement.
{"material": "Fm-3m GeTe(110) on Fd-3m La₂Zr₂O₇(110)", "family": "junctions of semiconductors and insulators", "design": {"substrate": "La2Zr2O7", "film": "GeTe Fm-3m", "fit": 1}, "method": "One abrupt interface between two stoichiometric slabs in vacuum, at 0 K, with the film strained to the substrate. Indices are on the axes of each space group's standard setting. Each crystal was relaxed beforehand in r²SCAN+rVV10 in VASP. The learned potential PET-MAD ranked its faces and endings, and with D3 chose the arrangement, and but for magnetic metals and some other magnets set the film's thinning and inner displacements and each slab's far face, which DFT holds as they are. r²SCAN+rVV10 in our DFT code (PAW, 480 eV, dipole correction) relaxed up to 6 Å on each side of the interface, and the same atoms of each slab alone, for up to three pairs of endings. The values are those of the pair with the highest work of separation less the cost of its two cuts, which is the potential's less what the bare slabs gain in DFT. Band edges are those of the unstrained bulk crystals in HSE06, plus any spin–orbit shift from r²SCAN in VASP, lined up by the atoms' potentials in each slab's middle, and followed to the interface along any field there.", "check_against_measurements": {"summary": "The valence offsets were compared with published measurements on 103 pairs, whatever face was measured, and the conduction offsets on 40, many of them derived from measured gaps. They were 0.91 and 0.93 eV off (root mean square). Half of the valence offsets were within 0.38 eV, but 19 missed by over 1 eV, and the worst by 3.9 eV. Sorted afterwards, those with a face that is said to be made neutral by a partly filled plane, or with a warning of a field, did no better than predicting no change, and those with a gap of over 6 eV were about 1.2 eV off. The work and the dipole are unchecked. About a fifth of the library was added after this comparison: most of its magnets, ordered alloys and semimetals, every crystal of over 24 atoms, and those with Pr, Nd or a noble gas.", "properties": {"valence offset": {"bar": "missed, with a mean error in a change of 0.92 eV, against a bar of 0.35 and 1.76 for predicting no change", "least_change_taken_as_resolved": "0.95 eV"}, "conduction offset": {"bar": "missed, with a mean error in a change of 0.70 eV, against a bar of 0.35 and 1.42 for predicting no change", "least_change_taken_as_resolved": "0.95 eV"}}}, "known_limit": "Our DFT code often warns that a k-mesh, which is shifted off Γ, lacks the crystal's symmetry. For 107 bulk crystals with that warning, the HSE06 gaps were within 0.1 eV of VASP's. Its effect on the slabs is untested.", "warnings": ["Spin–orbit coupling may close or invert GeTe's gap, which these edges don't allow for, so they may be out by a few tenths of an eV.", "Nothing tests how far the two crystals would react in time, or whether this interface could be grown. Other faces, endings or oxygen contents can give very different values."], "caution": "Some of these results are doubtful; see the notes after them.", "substrate": {"formula": "La2Zr2O7", "space_group": "Fd-3m", "lattice_lengths_A": [10.784, 10.784, 10.784], "face": "(110)", "cells_in_the_ending": 1, "outer_planes_before_relaxing": "O₂, LaZr at 0.3 Å, O₂ at 0.7 Å, La₂Zr₂O₆ at 2.2 Å (the cut goes through a plane of O₄, and leaves it partly filled, with O₂)", "on_the_relaxed_bare_face": "each element's outermost atom lies at a depth of 0.0 Å for O, 0.2 Å for La and 0.3 Å for Zr", "hse06_gap_eV": 5.55, "r2scan_rvv10_gap_without_spin_orbit_coupling_eV": 4.49, "spin_orbit_coupling_included": true, "bare_ionisation_energy_eV": 6.64, "bare_electron_affinity_eV": 1.1}, "film": {"formula": "GeTe", "space_group": "Fm-3m", "lattice_lengths_A": [5.945, 5.945, 5.945], "face": "(110)", "cells_in_the_ending": 1, "outer_planes_before_relaxing": "GeTe, GeTe at 2.1 Å", "on_the_relaxed_bare_face": "each element's outermost atom lies at a depth of 0.0 Å for Te and 0.2 Å for Ge", "note": "The lattice lengths are the unstrained crystal's, and the bare levels the strained film's.", "hse06_gap_eV": 0.28, "r2scan_rvv10_gap_without_spin_orbit_coupling_eV": 0.12, "spin_orbit_coupling_included": true, "bare_ionisation_energy_eV": 4.63, "bare_electron_affinity_eV": 4.34}, "fit": "3 cells of GeTe(110) on 1 of La₂Zr₂O₇(110), with [1-1-2] along [1-10], in 82.2 Å² and 176 atoms; the film is strained by +4.7% and +4.7% in the plane and −2.4% along its normal", "values": {"valence_offset_eV": 3.33, "conduction_offset_eV": -1.94, "work_of_separation_J_per_m2": 0.52, "shortest_distance_across_A": 1.83, "interface_dipole_eV": 1.31, "alignment": "straddling (type I), with the lower conduction edge in GeTe and the higher valence edge in GeTe"}, "standard_errors": {}, "definitions": {"valence_offset_eV": "The film's valence edge less the substrate's.", "conduction_offset_eV": "The film's conduction edge less the substrate's.", "work_of_separation_J_per_m2": "The energy to part the interface into two relaxed slabs, with the film still strained.", "shortest_distance_across_A": "The shortest distance between an atom of the substrate and one of the film.", "interface_dipole_eV": "How far joining raises the film's levels against the substrate's, from where a common vacuum level puts them."}, "search": ["the learned potential PET-MAD, with D3's dispersion, relaxed 32 placings, and has a work of separation of 0.52 J/m² for this one", "La₂Zr₂O₇ ends, before relaxing and in one cell of its face, in O₂, LaZr at 0.3 Å, O₂ at 0.7 Å, La₂Zr₂O₆ at 2.2 Å (the cut goes through a plane of O₄, and leaves it partly filled, with O₂)", "GeTe ends, before relaxing and in one cell of its face, in GeTe, GeTe at 2.1 Å"], "other_endings": [], "bonding": "shortest distance across 1.83 Å (Ge–O, the film's atom first); contacts within 1.17 times their covalent radii and 0.7 Å of both atoms' shortest: Ge–O 1.2 per nm² at 1.83 Å, Te–Zr 1.2 per nm² at 3.03 Å, Ge–La 1.2 per nm² at 3.37 Å", "structure": {"cell_A": [[7.625, 0.0, 0.0], [0.0, 10.784, 0.0], [0.0, 0.0, 56.0]], "symbols": "O O La Zr O O La La Zr Zr O O O O O O O O O O La La Zr Zr O O O O La La Zr Zr O O O O O O O O O O La La Zr Zr O O O O La La Zr Zr O O O O O O O O O O La La Zr Zr O O O O La La Zr Zr O O O O O O O O O O La La Zr Zr O O O O La La Zr Zr O O O O O O O O La Zr O O Ge Te Ge Te Ge Te Ge Te Ge Te Ge Te Ge Te Ge Te Ge Te Ge Te Ge Te Ge Te Ge Te Ge Te Ge Te Ge Te Ge Te Ge Te Ge Te Ge Te Ge Te Ge Te Ge Te Ge Te Ge Te Ge Te Ge Te Ge Te Ge Te Ge Te Ge Te Ge Te Ge Te", "substrate_atoms": 110, "positions_from_the_learned_potential_A": [[5.93, 8.13, 6.94], [1.7, 8.14, 6.93], [3.81, 9.62, 7.16], [7.62, 9.26, 7.26], [1.49, 0.01, 7.49], [6.13, 0.01, 7.48], [1.93, 6.74, 8.94], [5.7, 6.74, 8.93], [1.81, 1.2, 9.1], [5.82, 1.2, 9.1], [3.81, 8.34, 8.97], [0.0, 5.55, 9.09], [0.0, 2.13, 9.03], [3.81, 0.68, 8.81], [0.0, 8.57, 9.09], [3.81, 5.23, 9.02], [1.6, 10.75, 10.62], [2.25, 2.71, 10.48], [5.37, 2.71, 10.47], [6.03, 10.75, 10.63], [7.62, 4.05, 10.78], [3.81, 9.31, 11.01], [7.62, 9.36, 11.0], [3.81, 4.12, 10.78], [6.03, 8.11, 11.26], [5.38, 5.39, 11.29], [2.24, 5.39, 11.29], [1.6, 8.11, 11.27], [5.72, 1.35, 12.82], [1.91, 1.35, 12.82], [5.72, 6.74, 12.82], [1.91, 6.74, 12.82], [0.0, 2.7, 12.82], [3.81, 0.0, 12.82], [3.81, 7.63, 12.82], [0.0, 5.85, 12.82], [3.81, 3.16, 12.82], [0.0, 10.32, 12.82], [5.39, 5.39, 14.4], [6.05, 8.09, 14.4], [1.58, 8.09, 14.4], [2.23, 5.39, 14.4], [3.81, 9.44, 14.73], [0.0, 4.04, 14.73], [3.81, 4.04, 14.73], [0.0, 9.44, 14.73], [2.23, 2.7, 15.06], [1.58, 0.0, 15.06], [6.05, 0.0, 15.06], [5.39, 2.7, 15.06], [1.91, 6.74, 16.64], [5.72, 6.74, 16.64], [1.91, 1.35, 16.64], [5.72, 1.35, 16.64], [3.81, 8.09, 16.64], [0.0, 5.39, 16.64], [0.0, 2.23, 16.64], [3.81, 0.46, 16.64], [0.0, 8.55, 16.64], [3.81, 4.93, 16.64], [1.58, 0.0, 18.22], [2.23, 2.7, 18.22], [5.39, 2.7, 18.22], [6.05, 0.0, 18.22], [0.0, 4.04, 18.54], [3.81, 9.44, 18.54], [0.0, 9.44, 18.54], [3.81, 4.04, 18.54], [6.05, 8.09, 18.87], [5.39, 5.39, 18.87], [2.23, 5.39, 18.87], [1.58, 8.09, 18.87], [5.72, 1.35, 20.45], [1.91, 1.35, 20.45], [5.72, 6.74, 20.45], [1.91, 6.74, 20.45], [0.0, 2.7, 20.45], [3.81, 0.0, 20.45], [3.81, 7.63, 20.45], [0.0, 5.85, 20.45], [3.81, 3.16, 20.45], [0.0, 10.32, 20.45], [5.36, 5.4, 21.98], [6.03, 8.12, 22.02], [1.59, 8.12, 21.97], [2.23, 5.4, 22.0], [3.8, 9.28, 22.26], [0.0, 4.08, 22.46], [3.8, 4.11, 22.46], [0.0, 9.37, 22.31], [2.26, 2.7, 22.77], [1.62, 10.76, 22.69], [5.99, 10.77, 22.65], [5.42, 2.75, 22.72], [1.92, 6.68, 24.32], [5.66, 6.71, 24.38], [1.83, 1.22, 24.22], [5.82, 1.3, 24.11], [3.72, 8.34, 24.34], [7.6, 5.52, 24.2], [0.03, 2.17, 24.29], [3.85, 0.94, 24.62], [0.07, 8.52, 24.18], [3.79, 5.19, 24.24], [1.59, 10.58, 25.67], [6.17, 0.01, 25.64], [4.03, 9.77, 26.16], [7.56, 9.31, 26.01], [5.84, 8.22, 26.18], [1.38, 7.78, 26.58], [6.86, 4.74, 48.87], [2.1, 2.72, 49.07], [3.15, 4.68, 47.25], [0.79, 6.34, 47.09], [6.84, 4.76, 44.76], [2.08, 2.73, 44.85], [3.26, 4.6, 42.84], [0.71, 6.4, 42.84], [7.07, 4.6, 40.78], [1.98, 2.8, 40.78], [3.26, 4.6, 38.73], [0.71, 6.4, 38.73], [7.07, 4.6, 36.68], [1.98, 2.8, 36.68], [3.26, 4.6, 34.63], [0.71, 6.4, 34.63], [7.28, 4.43, 32.73], [1.91, 2.9, 32.65], [3.23, 4.48, 30.08], [0.41, 6.15, 30.14], [7.14, 4.3, 28.33], [1.88, 2.77, 28.25], [1.78, 8.34, 48.87], [4.64, 6.32, 49.07], [5.69, 8.27, 47.25], [3.34, 9.93, 47.09], [1.76, 8.36, 44.76], [4.62, 6.33, 44.85], [5.8, 8.19, 42.84], [3.26, 9.99, 42.84], [1.98, 8.19, 40.78], [4.53, 6.4, 40.78], [5.8, 8.19, 38.73], [3.26, 9.99, 38.73], [1.98, 8.19, 36.68], [4.53, 6.4, 36.68], [5.8, 8.19, 34.63], [3.26, 9.99, 34.63], [2.19, 8.05, 32.73], [4.38, 6.43, 32.58], [5.65, 7.78, 30.19], [3.38, 10.21, 30.41], [1.9, 7.86, 28.34], [4.26, 6.28, 28.19], [4.32, 1.15, 48.87], [7.18, 9.91, 49.07], [0.61, 1.09, 47.25], [5.88, 2.74, 47.09], [4.3, 1.17, 44.76], [7.17, 9.92, 44.85], [0.71, 1.01, 42.84], [5.8, 2.8, 42.84], [4.53, 1.01, 40.78], [7.07, 9.99, 40.78], [0.71, 1.01, 38.73], [5.8, 2.8, 38.73], [4.53, 1.01, 36.68], [7.07, 9.99, 36.68], [0.71, 1.01, 34.63], [5.8, 2.8, 34.63], [4.69, 0.73, 32.64], [6.96, 10.02, 32.65], [1.08, 1.08, 30.35], [5.72, 2.92, 30.31], [4.9, 0.9, 28.71], [7.08, 10.02, 28.88]], "relaxed_positions_A": [[5.93, 8.13, 6.94], [1.7, 8.14, 6.93], [3.81, 9.62, 7.16], [7.62, 9.26, 7.26], [1.49, 0.01, 7.49], [6.13, 0.01, 7.48], [1.93, 6.74, 8.94], [5.7, 6.74, 8.93], [1.81, 1.2, 9.1], [5.82, 1.2, 9.1], [3.81, 8.34, 8.97], [0.0, 5.55, 9.09], [0.0, 2.13, 9.03], [3.81, 0.68, 8.81], [0.0, 8.57, 9.09], [3.81, 5.23, 9.02], [1.6, 10.75, 10.62], [2.25, 2.71, 10.48], [5.37, 2.71, 10.47], [6.03, 10.75, 10.63], [7.62, 4.05, 10.78], [3.81, 9.31, 11.01], [7.62, 9.36, 11.0], [3.81, 4.12, 10.78], [6.03, 8.11, 11.26], [5.38, 5.39, 11.29], [2.24, 5.39, 11.29], [1.6, 8.11, 11.27], [5.72, 1.35, 12.82], [1.91, 1.35, 12.82], [5.72, 6.74, 12.82], [1.91, 6.74, 12.82], [0.0, 2.7, 12.82], [3.81, 0.0, 12.82], [3.81, 7.63, 12.82], [0.0, 5.85, 12.82], [3.81, 3.16, 12.82], [0.0, 10.32, 12.82], [5.39, 5.39, 14.4], [6.05, 8.09, 14.4], [1.58, 8.09, 14.4], [2.23, 5.39, 14.4], [3.81, 9.44, 14.73], [0.0, 4.04, 14.73], [3.81, 4.04, 14.73], [0.0, 9.44, 14.73], [2.23, 2.7, 15.06], [1.58, 0.0, 15.06], [6.05, 0.0, 15.06], [5.39, 2.7, 15.06], [1.91, 6.74, 16.64], [5.72, 6.74, 16.64], [1.91, 1.35, 16.64], [5.72, 1.35, 16.64], [3.81, 8.09, 16.64], [0.0, 5.39, 16.64], [0.0, 2.23, 16.64], [3.81, 0.46, 16.64], [0.0, 8.55, 16.64], [3.81, 4.93, 16.64], [1.58, 0.0, 18.22], [2.23, 2.7, 18.22], [5.39, 2.7, 18.22], [6.05, 0.0, 18.22], [0.0, 4.04, 18.54], [3.81, 9.44, 18.54], [0.0, 9.44, 18.54], [3.81, 4.04, 18.54], [6.05, 8.09, 18.87], [5.39, 5.39, 18.87], [2.23, 5.39, 18.87], [1.58, 8.09, 18.87], [5.72, 1.35, 20.45], [1.91, 1.35, 20.45], [5.72, 6.74, 20.45], [1.91, 6.74, 20.45], [0.0, 2.7, 20.45], [3.81, 0.0, 20.45], [3.81, 7.63, 20.45], [0.0, 5.85, 20.45], [3.81, 3.16, 20.45], [0.0, 10.32, 20.45], [5.37, 5.4, 21.99], [6.03, 8.11, 22.03], [1.59, 8.11, 21.98], [2.22, 5.4, 22.02], [3.79, 9.3, 22.27], [0.01, 4.07, 22.46], [3.8, 4.11, 22.47], [0.01, 9.37, 22.31], [2.25, 2.7, 22.76], [1.63, 10.76, 22.68], [6.01, 10.77, 22.67], [5.42, 2.74, 22.72], [1.92, 6.67, 24.32], [5.67, 6.72, 24.33], [1.83, 1.22, 24.21], [5.82, 1.31, 24.13], [3.71, 8.33, 24.33], [7.6, 5.52, 24.21], [0.03, 2.17, 24.29], [3.85, 0.89, 24.58], [0.08, 8.52, 24.19], [3.8, 5.17, 24.24], [1.57, 10.59, 25.67], [6.16, 0.02, 25.69], [4.0, 9.75, 26.14], [7.54, 9.32, 26.02], [5.83, 8.22, 26.18], [1.42, 7.81, 26.61], [6.77, 4.83, 48.83], [2.01, 2.81, 49.04], [3.06, 4.76, 47.22], [0.7, 6.42, 47.06], [6.75, 4.85, 44.73], [1.99, 2.81, 44.82], [3.17, 4.68, 42.8], [0.62, 6.48, 42.8], [6.98, 4.68, 40.75], [1.9, 2.89, 40.75], [3.17, 4.68, 38.7], [0.62, 6.48, 38.7], [6.98, 4.68, 36.65], [1.9, 2.89, 36.65], [3.17, 4.68, 34.6], [0.62, 6.48, 34.6], [7.23, 4.44, 32.7], [1.88, 2.94, 32.64], [3.27, 4.42, 30.1], [0.41, 6.11, 30.16], [7.16, 4.19, 28.41], [1.91, 2.76, 28.28], [1.69, 8.42, 48.83], [4.55, 6.4, 49.04], [5.6, 8.36, 47.22], [3.25, 10.01, 47.06], [1.67, 8.44, 44.73], [4.53, 6.41, 44.82], [5.71, 8.28, 42.8], [3.17, 10.08, 42.8], [1.9, 8.28, 40.75], [4.44, 6.48, 40.75], [5.71, 8.28, 38.7], [3.17, 10.08, 38.7], [1.9, 8.28, 36.65], [4.44, 6.48, 36.65], [5.71, 8.28, 34.6], [3.17, 10.08, 34.6], [2.15, 8.11, 32.73], [4.36, 6.5, 32.58], [5.65, 7.69, 30.15], [3.4, 10.22, 30.42], [1.93, 7.82, 28.36], [4.28, 6.19, 28.2], [4.23, 1.23, 48.83], [7.09, 9.99, 49.04], [0.52, 1.17, 47.22], [5.79, 2.83, 47.06], [4.21, 1.25, 44.73], [7.08, 10.0, 44.82], [0.62, 1.09, 42.8], [5.71, 2.89, 42.8], [4.44, 1.09, 40.75], [6.98, 10.08, 40.75], [0.62, 1.09, 38.7], [5.71, 2.89, 38.7], [4.44, 1.09, 36.65], [6.98, 10.08, 36.65], [0.62, 1.09, 34.6], [5.71, 2.89, 34.6], [4.7, 0.8, 32.63], [6.96, 10.09, 32.67], [1.1, 1.07, 30.37], [5.76, 2.85, 30.44], [4.99, 0.87, 28.74], [7.13, 9.99, 28.94]], "largest_force_eV_per_A": 0.031}, "notes_on_the_results": {"warnings": ["La₂Zr₂O₇'s bare levels, and so the dipole, are those of its partly filled plane, and may be far from a real surface's. So may the line-up, where the crystals hardly bond."]}, "run_times": ["structure search with the learned potential PET-MAD and D3 (176 atoms): 421 s on 16 vCPUs (AMD EPYC).", "r²SCAN+rVV10 potentials and edges of a bulk crystal in our DFT code, 2 runs (2 to 22 atoms): 3 to 9 s each on 16 vCPUs (AMD EPYC).", "HSE06 band edges of a bulk crystal in our DFT code (22 atoms): 13 s on 60 vCPUs (AMD EPYC).", "HSE06 band edges of a bulk crystal in our DFT code (2 atoms): 5 s on 16 vCPUs (AMD EPYC).", "r²SCAN+rVV10 relaxation of a slab in our DFT code, 3 runs (66 to 176 atoms): 66 to 1,058 s each on 16 vCPUs (AMD EPYC).", "r²SCAN+rVV10 single point of a slab in our DFT code, 3 runs (66 to 176 atoms): 70 to 474 s each on 16 vCPUs (AMD EPYC, Intel Xeon)."]}